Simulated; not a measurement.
{"formula": "YAu2(SO4)4", "space_group": "C2/m", "property": "effective masses", "method": {"name": "r²SCAN without spin–orbit coupling or phonons, as the bare bands' conductivity masses, averaged over each edge's carriers at 300 K", "program": "The DFT code and BoltzTraP2 26.3.1", "known_error": "We have no test on magnets or on bands as narrow as its electrons' and holes', whose masses depend strongly on the functional, and whose real carriers often hop as small polarons."}, "notes": ["A carrier's mass is the harmonic mean over directions.", "The distance to the next band is the least at one k-point, among the states within 0.1 eV of the edge.", "A density-of-states mass is that of one band with both spins which would hold as many carriers.", "Spin–orbit coupling on its heavy atoms can change the masses markedly.", "The moments are held in their order, which a real crystal may have lost at 300 K. Another order, even of nearly the same energy, can halve or double a heavy mass.", "Values are capped at 50 mₑ. A heavier mass is only rough, and the interpolation's noise can make it far too light.", "Coordinates of k are in the reciprocal axes of the conventional cell.", "The remaining notes are on the crystal's structure and ground state.", "r²SCAN can choose the wrong magnetic order, or give one to a crystal that really has none."], "caution": "Some of these results are doubtful; see the notes after them.", "values": {"electron_mass_mₑ": 6.0, "electron_masses_by_direction_mₑ": {"along b": 2.7, "at 3° from c": 8.1, "at 3° from the normal to the bc plane": "over 50"}, "electron_density_of_states_mass_mₑ": 9.4, "effective_density_of_conduction_states_at_300_K_per_cm3": 7.3e+20, "conduction_bottom_at": "near k = (0, 0.48, 0.5)", "distance_to_the_next_conduction_band_of_its_spin_eV": 0.19, "distance_to_the_conduction_bottom_of_the_other_spin_eV": 0.0, "hole_mass_mₑ": 5.1, "hole_masses_by_direction_mₑ": {"along b": 3.3, "at 13° from [101]": 3.9, "at 11° from [10−1]": 42}, "hole_density_of_states_mass_mₑ": 3.3, "effective_density_of_valence_states_at_300_K_per_cm3": 1.5e+20, "valence_top_at": "zone-boundary point k = (1, 0, −0.5)", "distance_to_the_next_valence_band_of_its_spin_eV": 1.49, "distance_to_the_valence_top_of_the_other_spin_eV": 1.52}, "structure": {"cell": {"a": 8.845, "b": 8.86, "c": 8.578, "beta": 108.41}, "sites": [["Y", "2a", 0, 0, 0], ["Au", "2c", 0, 0, 0.5], ["Au", "2d", 0, 0.5, 0.5], ["S", "8j", 0.1724, 0.2509, 0.7435], ["O", "8j", 0.0238, 0.3496, 0.6801], ["O", "8j", 0.1409, 0.1581, 0.8699], ["O", "8j", 0.1873, 0.1582, 0.605], ["O", "8j", 0.1863, 0.1548, 0.1968]], "relaxed_in": "r²SCAN", "starting_structure": "a guess, made by putting other elements into another crystal's structure, and relaxing or resizing it with learned potentials"}, "ground_state": {"method": "r²SCAN", "program": "dft", "energy_above_hull_meV_per_atom": 16, "magnetic_order": "ferromagnetic", "kind_of_order_is_decided_in_this_method": false}, "notes_on_the_results": {"notes": ["Electrons, whose edge lies at a point near k = (0, 0.48, 0.5): 2.66 mₑ along b, 8.14 at 3° from c and 220 at 3° from the normal to the bc plane, with a harmonic mean of 5.96. Their density-of-states mass, that of one band with both spins which would hold as many carriers as all their valleys do, is 9.42 mₑ. At the edge's own wavevector, the next band of its spin lies 0.27 eV higher. Among the states within 0.1 eV of the edge, that vertical distance falls to about 0.19 eV. The other spin's edge lies at about the same level.", "HSE06 puts the conduction bottom at zone-boundary point k = (0.5, 0.5, −0.5), so the electrons' masses may differ from these.", "The gap of these bands, 0.78 eV, is well under HSE06's, 1.98, so their edges may be other states than the real ones, or have other shapes.", "The remaining notes are on the crystal's structure and ground state.", "The magnetic order is undecided, since the lowest states are too close to rank with confidence.", "The gap depends on the order: in r²SCAN and on the same k-points, another state, with opposed spins and no net moment, has a gap that is 0.08 eV wider.", "Without a U, the gap in r²SCAN of a compound with moments on an open d shell can be several times too narrow."]}, "run_times": {"this_property": ["r²SCAN single point with band energies, 6 runs (23 atoms, 144 k-points, spin-polarised): from 13 s (bands at 5 k-points) to 76 s (bands at 320 k-points) on 16 vCPUs (AMD EPYC), summing to 4.0 min.", "BoltzTraP2, band interpolation and Boltzmann transport (23 atoms, 4 bands, 306 irreducible k-points): 4 s on 4 vCPUs (AMD EPYC).", "Together these used 64 vCPU-minutes."]}}